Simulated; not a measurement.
{"property": "local vibrational modes of a defect", "host": "silicon", "formula": "Si", "defect": "B on a site of Si paired with Te on a site of Si", "symbol": "B_Si–Te_Si", "charge": "0", "space_group_of_the_host": "Fd-3m", "series": ["Local modes of B on a site of Si paired with another defect, in silicon", "Local modes of B_Si–Te_Si in silicon, by charge", "Local modes of B_Si–Te_Si(0) across hosts"], "method": "Every value is calculated by DFT, and not measured, in the plane-wave PAW program VASP 6.6.1, and is in the meta-GGA r²SCAN unless it's under another method's name. The cell has 216 sites, on the lattice of r²SCAN in our DFT code, with one mean-value k-point, a cutoff of 500 eV and the PAW files B_GW, Si and Te_GW. Each run began with a rough one in PBEsol. The form and spin that it starts from were the lowest at this charge in HSE06, in a search of many sites, shapes and spins in our DFT code, on an earlier build, in which this charge is stable for some Fermi levels. That leaves out states whose carrier spreads into the host's bands. Such a search misses a lower form in about 4% of cases. r²SCAN relaxed that start, and moved the light atom (B#1) by ±0.02 Å along three axes. The other force constants began as the perfect supercell's in r²SCAN, with guessed springs for new bonds. Those that a local mode needs were then calculated, by further moves along it, until at least 95% of it lay along calculated moves. That analysis is by our own code. To compare methods, r²SCAN, the screened hybrid HSE06 and the GGAs PBEsol and RPBE were each set to relax the defect in a cell of 64 sites with one k-point, and to move it there along the highest of those modes, up to three (only the highest of a degenerate set), allowing for a small change in their shape. All keep that one lattice. Each method's own would change its values. There is no dispersion term, spin–orbit coupling, temperature or zero-point expansion of the lattice.", "lab_check": "For modes of heavier atoms, r²SCAN passed a check against 45 measured lines in semiconductors, with none in an oxide. It found no mode for one. Its harmonic values of the rest were 2.0% off on average and 9% at worst, and its changes between defects in one host were 8% off, with the right sign in 269 of the 270 that were over 3%. HSE06 was about 2% off, and PBEsol and RPBE 3 to 4% too low. Over both H and heavier atoms, 45 isotope shifts were 4.6% off. Most of the measured lines were read in abstracts, reviews and tables, and no mode in a gap of the host's bands was among them.", "known_error": "In four defects in silicon, a 2×2×2 k-mesh changed the local modes in this cell by at most 1.3%. But it changed the two of H beside Pt by 6% and 25%, and H beside Ag didn't converge on it, so a defect with a deep level and a soft bond can be much further off. Harder PAW files at 950 eV changed 115 defects' modes by 0.5% on average and 7% at most. Moving every atom changed three defects' by at most 0.2%. A mode near a band's edge can count as local in one cell and not in another, and one can be missed if it's weakly localised, above all in a gap, or if it lies mostly on a displaced neighbour. Under 1,000 cm⁻¹ HSE06's values, which come from its forces, are now and then rough. ", "definitions": "A local mode here lies outside the perfect crystal's phonon bands (over 1% above their top, or in a gap and 2.5% clear of them), and has at least 30% of its kinetic energy on the light atoms and their neighbours. The defect's other atoms may have modes of their own, which are given apart, and only where they were calculated and lie over 2% above the bands. The point group is that of the atoms within about 3 Å of the defect, to 0.05 Å. Modes that it makes degenerate are given as one, at their mean, since the cell's shape and its k-points can split them, and can lower the point group too. Wavenumbers are harmonic unless they're called anharmonic, and are for each element's commonest isotope. Whether a mode shows in infrared absorption or Raman scattering isn't calculated. A light atom's force constants and own wavenumbers are with every other atom held, along its three principal axes, and aren't lines of a spectrum. Its quartiles are those of the wavenumbers among which its kinetic energy along that axis is shared once all atoms move. Inside the host's bands these are rough, since they rest mostly on the perfect crystal's force constants, and are no sharp lines. A small v is a vacancy.", "notes": ["In the search this charge was stable over less than 0.15 eV of Fermi levels in HSE06, so it may not occur in equilibrium.", "In r²SCAN an empty level lies only 0.21 eV above a filled one of the same spin, which can soften its modes too much."], "structure_in_r²SCAN": {"shape": "One B lies on a 4-fold site of Si, with 3 Si at 2.07 to 2.08 Å and 1 Te at 2.42 Å. One Te lies on a 4-fold site of Si, with 1 B at 2.42 Å and 3 Si at 2.64 to 2.67 Å. Those two atoms are 2.42 Å apart.", "point_group": "Cs, but within 0.15 Å of C3v", "atoms_Å": {"B#1": "0.000 0.000 0.000", "Si#2": "-1.099 1.114 1.350", "Si#3": "-1.100 -1.350 -1.114", "Si#4": "1.363 1.111 -1.109", "Te#5": "1.421 -1.383 1.384"}, "largest_force_left_eV/Å": 0.007}, "electrons_in_r²SCAN": {"net_spin_μB": 1, "least_gap_within_one_spin_at_the_k_point_eV": 0.21, "energies_of_other_net_spins_above_it_unrelaxed_with_64_sites_and_one_k_point_eV": {"3 μB": 1.32}}, "top_of_the_host's_phonon_bands_in_r²SCAN": "519 cm⁻¹, from the force constants of a perfect cell of 216 sites.", "local_modes": [{"r²SCAN_wavenumber_cm⁻¹": 651, "degeneracy": 1, "lies": "25% above the host's phonon bands", "shares_of_its_kinetic_energy": {"B#1": 0.79, "Si#2": 0.1, "Si#3": 0.1}, "moves_for_a_longest_of_1": {"B#1": "0.01 -0.70 -0.71", "Si#2": "-0.09 0.13 0.16", "Si#3": "0.09 0.15 0.13"}, "changes_of_bonds_with_those_moves": {"B#1–Si#2": 1.07, "B#1–Si#3": -1.05}, "direction_of_B#1's_move": "1° from a ⟨110⟩ direction", "isotopes_in_r²SCAN": [{"change": "¹⁰B in place of ¹¹B at B#1", "wavenumber_cm⁻¹": 676, "shift_cm⁻¹": 25.3}], "by_method_with_64_sites_and_one_k_point_cm⁻¹": {"r²SCAN": 660, "HSE06": 670, "PBEsol": 658, "RPBE": 663}, "methods'_range_as_%_of_their_mean": 1.7}, {"r²SCAN_wavenumber_cm⁻¹": 637, "degeneracy": 1, "lies": "23% above the host's phonon bands", "shares_of_its_kinetic_energy": {"B#1": 0.79, "Si#4": 0.12, "Si#3": 0.04, "Si#2": 0.04}, "moves_for_a_longest_of_1": {"B#1": "-0.83 -0.41 0.39", "Si#2": "0.10 -0.03 -0.09", "Si#3": "0.10 0.09 0.03", "Si#4": "0.18 0.12 -0.12"}, "changes_of_bonds_with_those_moves": {"B#1–Si#2": -0.6, "B#1–Si#3": -0.63, "B#1–Si#4": 1.21}, "direction_of_B#1's_move": "20° from a ⟨111⟩ direction", "isotopes_in_r²SCAN": [{"change": "¹⁰B in place of ¹¹B at B#1", "wavenumber_cm⁻¹": 662, "shift_cm⁻¹": 24.7}, {"change": "³⁰Si in place of ²⁸Si at Si#4", "wavenumber_cm⁻¹": 635, "shift_cm⁻¹": -2.6}], "by_method_with_64_sites_and_one_k_point_cm⁻¹": {"r²SCAN": 620, "HSE06": 631, "PBEsol": 615, "RPBE": 623}, "methods'_range_as_%_of_their_mean": 2.5}], "light_atoms_in_r²SCAN": [{"atom": "B#1", "neighbours_Å": {"Si#2": 2.067, "Si#3": 2.068, "Si#4": 2.079, "Te#5": 2.418}, "principal_axes": [{"axis": "-0.01 0.70 0.71", "force_constant_eV/Å²": 14.3, "own_wavenumber_cm⁻¹": 594, "quartiles_cm⁻¹": [650, 650, 650]}, {"axis": "0.82 0.41 -0.39", "force_constant_eV/Å²": 13.7, "own_wavenumber_cm⁻¹": 581, "quartiles_cm⁻¹": [640, 640, 640]}, {"axis": "-0.57 0.58 -0.58", "force_constant_eV/Å²": 5.58, "own_wavenumber_cm⁻¹": 371, "quartiles_cm⁻¹": [300, 380, 440]}]}], "bonds_by_method_with_64_sites_and_one_k_point_Å": {"mean from B#1 to Si#2, Si#3 and Si#4": {"r²SCAN": 2.072, "HSE06": 2.072, "PBEsol": 2.066, "RPBE": 2.068}}, "host_crystal": {"primitive_cell_Å": ["0.0000 2.7221 -2.7221", "-2.7221 -2.7221 0.0000", "0.0000 2.7221 2.7221"], "supercell_matrices": {"216 sites": [[-3, -6, -3], [-3, 0, 3], [-3, 0, -3]], "64 sites": [[-2, -4, -2], [-2, 0, 2], [-2, 0, -2]]}}, "run_times": ["r²SCAN relaxation, force constants and local modes, in VASP, in the main cell (216 atoms): 5,284 s on 32 vCPUs (AMD EPYC).", "r²SCAN relaxation and displacements, in VASP, in the small cell (64 atoms): 296 s on 16 vCPUs (AMD EPYC).", "HSE06 relaxation and displacements, in VASP, in the small cell (64 atoms): 635 s on 32 vCPUs (AMD EPYC).", "PBEsol relaxation and displacements, in VASP, in the small cell (64 atoms): 295 s on 16 vCPUs (AMD EPYC).", "RPBE relaxation and displacements, in VASP, in the small cell (64 atoms): 275 s on 16 vCPUs (Intel Xeon).", "r²SCAN single point at another spin, in VASP, in the small cell (64 atoms): 53 s on 16 vCPUs (AMD EPYC)."]}